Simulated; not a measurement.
{"series": "Adsorption of compounds of Al on α-cristobalite SiO₂(101) with 4.9 F per nm²", "what_changes": "the ligands", "about": "These values are gathered from the members' own records, and the series may have further members that aren't given here. A pair of members is compared in the methods that have both. The methods disagree on it if two put it in opposite orders, each by more than any stated margin, and it's otherwise too close to tell if one is within that margin. Signs are counted likewise. A percentage is null where the mean size is within the margin. Agreement between methods doesn't show that they're right.", "quantities": [{"quantity": "adsorption energy, in eV", "methods_and_checks": ["Plane-wave PAW DFT, with one adsorbate in a periodic slab's cell. A learned potential proposed the poses, r²SCAN+rVV10 relaxed the best, and the other functionals took its lowest structure, which they relaxed again on metals and left as it was elsewhere, so another form may be lower in them. Each value is for the lowest structure found in which the adsorbate stays whole, counted from the clean slab and the free adsorbate, and is negative for binding. A member that reacted in every start, or in effect in its lowest structure, is missing. Reactions weren't searched for and no barrier was calculated, so a member with no remark on a lower product may be only metastable too. Members can also differ in their cell, as each one's coverage shows, and unlike surfaces in their slab's thickness and in how fully they're ended."], "members": [{"member": "AlCl3", "note": "0.6 per nm²; Al bonded to the surface's F at 1.98 Å; counted from the monomer, though its vapour can be largely dimers; its class is unchecked against measurements", "r²SCAN+rVV10": -0.73, "rev-vdW-DF2": -0.55, "RPBE-D3": -0.49, "HSE06-D3": -0.75, "ωB97M-V": -0.73}, {"member": "AlMe2Cl", "note": "0.6 per nm²; Al bonded to the surface's F at 2.12 Å; counted from the monomer, though its vapour can be largely dimers; its class is unchecked against measurements", "r²SCAN+rVV10": -0.64, "rev-vdW-DF2": -0.49, "RPBE-D3": -0.44, "HSE06-D3": -0.65, "ωB97M-V": -0.64}, {"member": "AlMe3", "note": "0.6 per nm²; Al partly bonded to the surface's F at 2.23 Å; counted from the monomer, though its vapour can be largely dimers; its class is unchecked against measurements", "r²SCAN+rVV10": -0.53, "rev-vdW-DF2": -0.41, "RPBE-D3": -0.38, "HSE06-D3": -0.53, "ωB97M-V": -0.53}, {"member": "AlMe2(OiPr)", "note": "0.6 per nm²; O bonded to the surface's Si at 1.72 Å; counted from the monomer, though its vapour can be largely dimers; its class is unchecked against measurements", "r²SCAN+rVV10": -1.38, "rev-vdW-DF2": -1.09, "RPBE-D3": -0.83, "HSE06-D3": -1.3, "ωB97M-V": -1.39}, {"member": "AlEt3", "note": "0.6 per nm²; Al partly bonded to the surface's F at 2.23 Å; counted from the monomer, though its vapour can be largely dimers; its class is unchecked against measurements", "r²SCAN+rVV10": -0.69, "rev-vdW-DF2": -0.56, "RPBE-D3": -0.54, "HSE06-D3": -0.71, "ωB97M-V": -0.71}], "agreement": {"margin": 0.05, "all methods": {"on_each_member's_sign": {"agree": 5, "disagree": 0}, "on_each_pair's_order": {"agree": 7, "disagree": 0, "too_close_to_tell": 3}}, "rev-vdW-DF2 against r²SCAN+rVV10": {"on_each_member's_sign": {"agree": 5, "disagree": 0}, "on_each_pair's_order": {"agree": 8, "disagree": 0, "too_close_to_tell": 2}, "mean_difference": 0.174, "mean_absolute_difference_as_percent_of_the_mean_size": 21.9, "mean_absolute_difference_in_changes_between_members_as_percent_of_their_mean_size": 21.8}, "RPBE-D3 against r²SCAN+rVV10": {"on_each_member's_sign": {"agree": 5, "disagree": 0}, "on_each_pair's_order": {"agree": 7, "disagree": 0, "too_close_to_tell": 3}, "mean_difference": 0.258, "mean_absolute_difference_as_percent_of_the_mean_size": 32.5, "mean_absolute_difference_in_changes_between_members_as_percent_of_their_mean_size": 49.7}, "HSE06-D3 against r²SCAN+rVV10": {"on_each_member's_sign": {"agree": 5, "disagree": 0}, "on_each_pair's_order": {"agree": 8, "disagree": 0, "too_close_to_tell": 2}, "mean_difference": 0.006, "mean_absolute_difference_as_percent_of_the_mean_size": 3.3, "mean_absolute_difference_in_changes_between_members_as_percent_of_their_mean_size": 12.3}, "ωB97M-V against r²SCAN+rVV10": {"on_each_member's_sign": {"agree": 5, "disagree": 0}, "on_each_pair's_order": {"agree": 8, "disagree": 0, "too_close_to_tell": 2}, "mean_difference": -0.006, "mean_absolute_difference_as_percent_of_the_mean_size": 0.8, "mean_absolute_difference_in_changes_between_members_as_percent_of_their_mean_size": 2.8}}}]}